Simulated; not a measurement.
{"series": "Rh clusters on bare C54-TiSi₂(001)", "what_changes": "the number of atoms", "about": "These values are gathered from the members' own records, and the series may have further members that aren't given here. A pair of members is compared in the methods that have both. The methods disagree on it if two put it in opposite orders, each by more than any stated margin, and it's otherwise too close to tell if one is within that margin. Signs are counted likewise. A percentage is null where the mean size is within the margin. Agreement between methods doesn't show that they're right.", "quantities": [{"quantity": "energy per atom over the bulk metal, in eV", "methods_and_checks": ["Slab DFT in our DFT code, on the lowest flat and heaped clusters that a search with learned potentials and DFT found. Each semilocal method relaxed those, and any hybrid's or VASP's values are single points. A positive binding is a gain. One that breaks or much stretches a bond of the slab counts as reacted, and is used only where no other was found, or where most clusters react. A cluster is heaped if an atom sits on top of others, or stands over 1.2 Å above one and clearly further from the slab, so an upright one counts. Any other is called flat, and can be tilted, puckered or even three-dimensional. Either may be a saddle. This method missed our own marks against measurements. In r²SCAN+rVV10, dimers' binding on metals had a median error of 47% (0.09 eV; always guessing the measured median gives 34%), too strong in 6 of 14, with the right sign in 10 of 11 changes over 0.1 eV. Lone atoms' binding, nearly all on metals, had a median error of 26% (0.53 eV; always guessing the measured median gives 15%), too strong in 21 of 26, with the right sign in 48 of 62 changes over 0.1 eV. Whether the flat cluster of six is the lower gave the observed wetting in 50 of 59 pairs, and wrongly said 'wets' in 9 and 'does not wet' in 0, while guessing that metals alone are wetted gets 50. No nitride, silica or passivated face was among these. The search can miss a form's lowest cluster, and the slab, its mesh or a sheet's cell can be too small. A search of twice the effort from another seed, on 25 random pairs whose surface mostly stays intact, ended over 0.1 eV lower for 8 of 129 structures and as much higher for 1 (by at most 1.2 eV, or 11% of that one's binding against free atoms). It found 6 forms that the first hadn't, and missed 3. With a denser mesh (and a metal one layer thicker) or a wider sheet, the binding per atom of 12 clusters of four against free atoms moved by at most 0.09 eV (2%). Heaped less flat moved by at most 0.11 eV (10% of its mean size), but for one case whose new search missed the lowest heap, by 2.0 eV."], "members": [{"member": "2 atoms", "note": "The surface reacts, and a lower structure may well have been missed.", "r²SCAN+rVV10": -1.9, "RPBE": -1.52, "PBEsol": -1.59}, {"member": "3 atoms", "note": "The surface reacts, and a lower structure may well have been missed.", "r²SCAN+rVV10": -2.06, "RPBE": -1.75, "PBEsol": -1.73}], "agreement": {"margin": 0.04, "all methods": {"on_each_member's_sign": {"agree": 2, "disagree": 0}, "on_each_pair's_order": {"agree": 1, "disagree": 0}}, "RPBE against r²SCAN+rVV10": {"on_each_member's_sign": {"agree": 2, "disagree": 0}, "on_each_pair's_order": {"agree": 1, "disagree": 0}, "mean_difference": 0.345, "mean_absolute_difference_as_percent_of_the_mean_size": 17.4, "mean_absolute_difference_in_changes_between_members_as_percent_of_their_mean_size": 43.7}, "PBEsol against r²SCAN+rVV10": {"on_each_member's_sign": {"agree": 2, "disagree": 0}, "on_each_pair's_order": {"agree": 1, "disagree": 0}, "mean_difference": 0.32, "mean_absolute_difference_as_percent_of_the_mean_size": 16.2, "mean_absolute_difference_in_changes_between_members_as_percent_of_their_mean_size": 12.5}}}]}